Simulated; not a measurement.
{"formula": "BaAl2As2", "space_group": "P2_1/c", "property": "pair of antisites", "of": {"defect": "Al and Ba on each other's sites", "ends_as": "another defect, in which an exchanged atom lies far from the site that it was given", "charge": 0}, "method": {"name": "r²SCAN+rVV10 supercell, relaxed in a fixed cell", "program": "dft", "known_error": "It wasn't checked against measurement; in our tests larger cells changed it by up to 0.52 eV, and may change it by more where the two atoms aren't neighbours or leave their sites."}, "notes": ["Two nearby atoms of unlike elements, from among Al, As and Ba, were exchanged in a supercell of 60 atoms that repeats every 12.5 Å, and all atoms were relaxed in the fixed cell.", "Only the neutral defect was calculated, though in a crystal with a gap a charged one may cost less.", "An element's sites are numbered in the order in which the structure lists them.", "The remaining notes are on the crystal's structure and ground state.", "The gap in r²SCAN+rVV10 is typically 20 to 30% too narrow, by our tests."], "caution": "Some of these results are doubtful; see the notes after them.", "structure": {"cell": {"a": 7.598, "b": 9.882, "c": 7.598, "beta": 115.22}, "sites": [["Ba", "4e", 0.0851, 0.096, 0.2771], ["Al", "4e", 0.4402, 0.7108, 0.8755], ["Al", "4e", 0.4413, 0.0062, 0.7662], ["As", "4e", 0.2315, 0.6827, 0.0545], ["As", "4e", 0.2895, 0.1172, 0.9644]], "relaxed_in": "r²SCAN+rVV10", "starting_structure": "a guess, made by putting other elements into another crystal's structure, and relaxing or resizing it with learned potentials"}, "values": {"energy_to_exchange_two_nearby_atoms_eV": 2.99}, "ground_state": {"method": "r²SCAN+rVV10", "program": "dft", "energy_above_hull_meV_per_atom": 13, "magnetic_order": "none"}, "notes_on_the_results": {"notes": ["The cheapest pair that stays exchanged is Al1–Ba (4.12 Å), whose exchange takes 2.99 eV.", "The exchanged Ba ends 1.3 Å and the exchanged Al ends 1.3 Å from the site that it was given, so the energy is that of what the swap turns into, and not of a plain pair of antisites. The distances that shorten by 0.4 Å or more, to under 3.6 Å, are 1 As–Ba from 4.03 to 3.23 Å, 1 As–Ba from 4.30 to 3.32 Å, 1 As–Ba from 4.53 to 3.39 Å, 1 Al–As from 3.43 to 2.50 Å, 1 Al–As from 3.28 to 2.50 Å, 1 Al–As from 4.53 to 2.58 Å and 6 more, which may include new bonds. In all, 3 Al and 1 Ba move by 1.3 to 2.7 Å.", "The crystal's gap in r²SCAN+rVV10 is 1.27 eV, and the swap leaves no level deep in it, and no free electrons or holes. Its empty levels lie down to about 0.3 eV under the conduction band.", "A learned potential (PET-OMat) gave DFT its first guesses. It also pushed the atoms around this pair to look for other minima, and the lowest that it reached in that way led DFT to a higher form. Also relaxed: Al1–Ba (4.12 Å) from a pushed guess, 0.29 eV higher; Al2–As1 (2.54 Å), 0.47 eV higher; Al2–Ba (3.88 Å), 0.59 eV higher; Al2–Ba (3.65 Å), 0.64 eV higher; Al1–As1 (2.50 Å), 0.79 eV higher; Al1–As2 (2.54 Å), 0.82 eV higher; Al2–As2 (2.51 Å), 0.88 eV higher; Al1–Ba (3.63 Å), 0.95 eV higher; Al1–Ba (3.91 Å), 1.13 eV higher; As1–Ba (3.36 Å), 1.45 eV higher; As1–Ba (4.87 Å), 3.09 eV higher; As1–Ba (4.73 Å), 3.76 eV higher. As2–Ba (3.25 Å), As1–Ba (3.28 Å), As2–Ba (3.35 Å), As2–Ba (3.39 Å) and As1–Ba (3.43 Å) don't count, since on relaxing one of the two atoms goes back to its own site. As1–Ba (4.87 Å), which is much dearer, fails a check, so its own energy is unsure. Of the 23 atoms over 5.1 Å away, it moves 1 by more than the 0.5 Å that is allowed. The largest such move is As's 0.56 Å, so the supercell may be too small for it, or the crystal unstable. Further pairs were relaxed only with that potential, which puts Al2–Ba (4.00 Å), As2–Ba (4.78 Å) and As2–Ba (5.48 Å) higher, though it can misrank them."]}, "run_times": {"this_property": ["The learned potential PET-OMat, relaxations of a supercell with an antisite pair, 2 runs (60 atoms): 1.8 min (4 defect positions) and 2.4 min (16 defect positions) on 16 vCPUs (AMD EPYC).", "r²SCAN+rVV10 relaxation in a fixed cell, 20 runs (60 atoms, 4 k-points): from 23 s (6 steps) to 2.4 min (17 steps) on 16 vCPUs, summing to 16 min.", "r²SCAN+rVV10 single point, 39 runs: from 9 s (20 atoms, 36 k-points) to 70 s (60 atoms, 4 k-points, spin-polarised) on 16 vCPUs, summing to 21 min.", "r²SCAN+rVV10 single point (20 atoms, 12 k-points): 14 s on 4 vCPUs (Intel Xeon).", "Together these used 11 vCPU-hours.", "Its runs, timed or not, include those on the perfect crystal."]}}